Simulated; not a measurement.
{"formula": "Sr2Ga7Si", "space_group": "P-4m2", "property": "Bader charges", "method": {"name": "r²SCAN, with Bader's analysis of the density", "program": "our DFT code", "known_error": "In our tests on over 100 crystals, our DFT code's and VASP's mean charges of an element differed by 0.01 e in the median, and by about 0.3 e at most, in perchlorates, where our DFT code's match a calculation with all the electrons."}, "notes": ["Sites are numbered by element in the order of the structure's list, and are given only where an element's atoms differ by 0.05 e or more.", "A Bader charge is not an oxidation state: in a salt it's usually smaller, and in an alloy it also counts how the atoms share the space.", "Our own script averages the atoms' charges, and gives any maximum of the density on a bond between two like atoms of a non-metal or metalloid to those atoms.", "Electrons between the atoms, as in an electride, count as an atom's unless the density has a maximum there."], "values": {"mean_charges_e": {"Sr": 1.39, "Ga": -0.32, "Si": -0.54}, "charges_of_unlike_sites_e": {"Ga1": -0.26, "Ga2": -0.26, "Ga3": -0.24, "Ga4": -0.3, "Ga5": -0.43}, "mean_basin_volumes_Å3": {"Sr": 19.3, "Ga": 21.0, "Si": 22.8}}, "structure": {"cell": {"a": 4.468, "c": 10.446}, "sites": [["Sr", "2g", 0, 0.5, 0.2522], ["Ga", "1a", 0, 0, 0], ["Ga", "1b", 0.5, 0.5, 0], ["Ga", "1c", 0.5, 0.5, 0.5], ["Ga", "2g", 0, 0.5, 0.6265], ["Ga", "2g", 0, 0.5, 0.8675], ["Si", "1d", 0, 0, 0.5]], "relaxed_in": "r²SCAN", "starting_structure": "a guess, made by putting other elements into a known structure and scaling its cell"}, "ground_state": {"method": "r²SCAN", "program": "our DFT code", "energy_above_hull_meV_per_atom": 44, "magnetic_order": "none"}, "run_times": {"this_property": ["Our DFT code, r²SCAN single point with Bader charges (10 atoms, 432 k-points): 41 s on 4 vCPUs (AMD EPYC)."]}}